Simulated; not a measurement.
{"material": "amorphous Si₂₀Ge₈Te₇₂", "family": "chalcogenide glasses", "design": {"Ge": 8, "As": 0, "Sb": 0, "Si": 20, "Ga": 0, "chalcogens": {"Te": 100}}, "nominal_atomic_percent": {"Si": 20, "Ge": 8, "Te": 72.0}, "method": "One small cell of this glass, which a learned potential quenched from the melt. r²SCAN-D3 in the DFT code relaxed the atoms without spin, in a cell whose volume the potential had set, and HSE06 was run on the result. A gap lies between a cell's highest filled and lowest empty levels at Γ. The gap without tail states leaves about four orbitals per hundred atoms out of each band. The formation energy is from the elements' crystals, with no correction. The quench is many orders of magnitude faster than any real melt's, and the glass has no hydrogen or pores, so a deposited film may be denser or lighter. This composition may crystallise or unmix when it is really melted. In tests r²SCAN-D3 lowered the potential's resting cells by 20 to 75 meV/atom, so the potential's structures are approximate.", "check_against_measurements": "None of these values has been checked against measurements.", "atoms_in_the_cell": {"Ge": 6, "Si": 16, "Te": 58}, "shows_crystalline_order": false, "formation_energy_ev_per_atom": 0.042, "r2scan_gap_ev": 0.515, "r2scan_gap_without_tail_states_ev": 1.18, "hse06_gap_ev": 0.783, "hse06_gap_without_tail_states_ev": 1.547, "relaxation": {"converged": true, "steps": 24, "energy_change_ev": -2.571, "largest_force_left_ev_per_angstrom": 0.04}, "structure_from_the_learned_potential": {"cubic_cell_side_angstrom": 14.309, "positions_angstrom": {"Ge": [[7.059, 6.356, 8.916], [3.616, 2.496, 3.33], [11.381, 2.33, 11.342], [7.175, 9.206, 3.121], [0.549, 7.848, 8.762], [5.751, 0.085, 7.253]], "Si": [[13.823, 5.226, 11.75], [14.167, 1.207, 4.736], [0.899, 1.697, 11.845], [1.371, 8.477, 12.361], [2.572, 6.851, 5.835], [1.565, 9.917, 1.358], [6.688, 8.533, 11.306], [7.944, 10.484, 11.142], [5.789, 2.344, 0.872], [8.633, 2.038, 13.712], [0.087, 0.246, 8.361], [4.625, 4.311, 6.856], [0.774, 11.362, 14.02], [9.15, 13.806, 11.004], [7.417, 12.189, 5.192], [13.431, 8.926, 12.036]], "Te": [[9.295, 3.174, 5.015], [2.657, 0.345, 13.033], [7.756, 9.747, 5.746], [12.178, 0.853, 3.203], [10.52, 8.847, 2.097], [9.263, 10.301, 13.292], [10.131, 3.946, 13.14], [5.051, 6.388, 5.435], [6.843, 12.747, 10.932], [5.47, 8.3, 13.484], [12.147, 6.867, 12.72], [0.031, 3.441, 13.476], [1.35, 13.504, 5.074], [2.267, 8.984, 7.127], [13.182, 6.462, 7.309], [12.625, 4.193, 9.816], [1.857, 7.61, 0.364], [9.256, 6.691, 0.828], [13.277, 9.719, 9.658], [8.354, 13.877, 6.792], [11.596, 3.714, 3.642], [2.345, 10.788, 12.094], [12.183, 8.839, 6.144], [12.684, 10.832, 13.476], [6.758, 10.536, 0.24], [13.287, 2.059, 6.981], [1.719, 6.41, 10.846], [8.682, 12.572, 3.037], [11.232, 7.129, 4.162], [2.582, 0.549, 8.692], [1.124, 6.821, 3.788], [9.965, 4.282, 7.461], [13.499, 0.07, 10.783], [14.036, 12.412, 7.071], [2.247, 2.899, 10.104], [9.857, 14.144, 13.431], [4.546, 0.435, 1.953], [12.929, 12.276, 2.713], [3.692, 11.152, 1.947], [8.113, 2.356, 1.855], [6.303, 2.145, 12.723], [1.043, 3.08, 3.517], [5.309, 8.288, 9.231], [4.498, 9.047, 3.506], [10.905, 12.335, 9.876], [9.324, 1.65, 9.746], [0.753, 13.738, 0.527], [4.415, 4.317, 1.579], [7.361, 6.547, 2.791], [8.376, 6.66, 11.128], [5.313, 2.326, 5.474], [8.705, 6.691, 6.931], [10.875, 11.496, 4.426], [4.965, 12.662, 5.344], [5.882, 4.024, 9.004], [0.151, 9.574, 3.388], [9.281, 10.233, 9.03], [2.144, 4.736, 7.163]]}}, "structure_relaxed_by_dft": {"cubic_cell_side_angstrom": 14.309, "positions_angstrom": {"Ge": [[6.902, 6.335, 8.888], [3.435, 1.964, 3.394], [11.221, 2.072, 11.133], [7.262, 8.869, 2.818], [0.391, 8.034, 8.632], [5.877, 0.435, 7.284]], "Si": [[13.908, 5.376, 11.51], [13.742, 1.083, 4.717], [1.191, 1.757, 11.908], [1.38, 8.662, 12.431], [2.468, 6.709, 5.825], [1.531, 9.827, 1.448], [6.619, 8.425, 11.411], [7.965, 10.331, 11.375], [5.942, 2.233, 0.949], [8.785, 2.196, 13.644], [0.401, 0.311, 8.373], [4.586, 4.254, 6.671], [0.78, 11.357, 14.126], [8.935, 13.766, 10.877], [7.009, 12.441, 5.126], [13.472, 9.129, 11.914]], "Te": [[10.155, 3.079, 5.083], [2.781, 0.528, 13.421], [7.818, 10.013, 5.309], [11.907, 0.555, 3.003], [10.372, 9.07, 2.397], [9.152, 10.175, 13.617], [10.39, 3.923, 12.911], [5.007, 6.515, 5.583], [6.747, 12.531, 11.136], [5.355, 8.31, 13.568], [12.153, 7.033, 12.304], [0.318, 3.723, 13.312], [1.334, 13.739, 4.833], [2.207, 8.907, 7.032], [12.687, 6.537, 7.842], [13.211, 4.027, 9.554], [1.684, 7.546, 0.351], [9.967, 6.239, 1.398], [13.622, 10.175, 9.618], [8.382, 13.899, 6.602], [11.947, 4.126, 3.305], [2.445, 10.96, 12.249], [11.971, 9.153, 6.519], [12.682, 10.929, 13.462], [6.62, 10.517, 0.525], [12.837, 1.454, 7.078], [1.741, 6.75, 10.707], [7.612, 13.01, 2.681], [11.063, 7.455, 4.539], [2.87, 0.942, 8.496], [0.82, 6.722, 3.885], [10.036, 4.66, 7.398], [13.999, 14.288, 10.797], [0.697, 12.401, 7.18], [2.852, 2.9, 10.435], [10.074, 0.016, 13.11], [5.023, 0.039, 1.949], [12.558, 12.244, 2.587], [3.724, 10.949, 2.164], [8.31, 2.513, 1.789], [6.407, 2.196, 12.756], [0.454, 3.132, 3.665], [5.21, 8.28, 9.308], [4.555, 8.548, 3.239], [10.711, 12.373, 9.703], [8.789, 1.656, 9.729], [0.841, 13.704, 0.745], [4.255, 3.915, 1.683], [7.416, 6.269, 2.328], [8.18, 6.456, 11.147], [5.493, 2.376, 5.218], [8.429, 6.813, 6.805], [10.183, 11.45, 4.063], [4.709, 12.65, 5.974], [5.941, 3.912, 8.765], [0.228, 9.457, 3.588], [9.509, 9.895, 9.457], [2.099, 4.553, 7.094]]}}, "run_times": ["a learned potential's quench at 0.5 K/ps in LAMMPS, 4 melts to a run, 4 runs (400 atoms): 3,662 to 5,828 s each on 4 vCPUs (AMD EPYC, Intel Xeon).", "a learned potential's quench of 6 small cells in LAMMPS (79 atoms): 220 s on 4 vCPUs (AMD EPYC).", "r²SCAN-D3 relaxation, 6 runs (79 to 81 atoms): 145 to 619 s each on 16 vCPUs (AMD EPYC, Intel Xeon).", "r²SCAN-D3 single point, 6 runs (79 to 81 atoms): 13 to 32 s each on 16 vCPUs (AMD EPYC, Intel Xeon).", "HSE06 single point, 6 runs (79 to 81 atoms): 28 to 54 s each on 16 vCPUs (AMD EPYC, Intel Xeon)."]}